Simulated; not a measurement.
{"reaction": "CoCl2 + SiH2Cl2 → Co(SiH2Cl)Cl3", "what": "Oxidative addition in the gas: the metal inserts into the Si–Cl bond of SiH2Cl2.", "about": "One reaction of two uncharged molecules in the gas. The first is a precursor for atomic layer or chemical vapour deposition, a fragment of one or the product of its earlier exchanges, and the other a co-reactant, etchant, by-product or radical that it may meet. Such reactions run where doses overlap, and are only analogues of those on a surface. The reaction was listed by rule, so the same pair may react faster in another way, and its molecules may never have been made. Each is taken as a monomer, though some, such as BH3 and many of Al's, dimerise. Formulas show which atoms are joined, and no multiple bonds.", "method": {"program": "PySCF 2.15.1, in Gaussian basis sets with density fitting. Elements beyond Kr have scalar-relativistic core potentials, and lighter ones no relativity.", "search": "The learned potential OrbMol-v2 searched each molecule's shapes, conformers and spins. It sought the path from random guesses with the bonds half made, and by drawing the free molecules together, and followed each saddle down on both sides. Isomers of one complex are taken to interconvert freely.", "structures": "The lowest few forms of each molecule and the lowest path's saddles were relaxed in ωB97X-D3(BJ), in def2-TZVP with def2-SVP on C and H. So were that path's intermediates, and the reactants' complex and the deepest one where the potential binds them by over 34 kJ/mol, in one whole spin. That functional also gave the harmonic vibrations (by finite differences), the dipoles, the Mayer bond orders and the Hirshfeld charges, whose free atoms are spherical, spin-restricted Hartree–Fock ones.", "energies": "Single points on those structures in def2-TZVPD, with no counterpoise correction. ωB97M-V is the main method, and each molecule has the spin that is lowest in it. Open shells are unrestricted, and so is a singlet saddle, pair's complex or molecule with a partly filled d shell, where ωB97X-D3(BJ) finds that lower. Those states were tested for stability only in that functional, from which the others start. The d⁰ molecules of Cr, Ru and Os were tested too, unless a doubt says otherwise, but are taken as open shells only where all four functionals prefer that by 8 kJ/mol or more, since exact exchange favours it. Other singlet molecules are restricted and untested. r²SCAN has no exact exchange, and usually puts barriers too low. Spin–orbit coupling is left out, but for the levels of free O, OH and halogen atoms, which are from separate first-order PBE0 runs in our DFT code.", "CCSD(T)": "On restricted Hartree–Fock orbitals with a frozen core, in def2-TZVPP, plus MP2's change on going to def2-QZVPP. It isn't extrapolated to a complete basis. Transition metals' outer s and p shells, and the d shells of Ga to Br and In to I, are correlated in these valence bases with no counterpoise correction, which overbinds their saddles and complexes (by up to 26 kJ/mol, or 39%, in a few tests in MP2).", "thermal_terms": "Ideal gases at 1 bar, of rigid rotors with unscaled harmonic vibrations, each in one conformer. The entropy of modes under about 100 cm⁻¹ is damped by Grimme's formula. All the methods share these terms.", "rates": "Transition-state theory from the free reactants over each saddle, with Eckart's tunnelling. That is in series with their meeting, as hard spheres 5 Å across, and with the products' parting, by detailed balance with such a meeting (or for a single product, with its falling apart at kT/h). They're forward rates, in the limit of high pressure, with any complex in a steady state. An error of 10 kJ/mol changes one eightfold at 300 °C. The shared entropies' error can be tenfold too, and isn't in the spread."}, "known_errors": ["Against measurements on small molecules, ωB97M-V missed three of our five marks. Its reaction enthalpies are off by 7 kJ/mol on average (8%) in 27 cases with no transition metal, which passed, and by 20 (24%) in 14 with one, which missed. Its 16 rates of abstraction are off threefold on average, which passed. Its 12 other rates are off twentyfold, and their changes between like cases by 106%, which missed. The worst are its only two of transition metals: Ti(NMe2)4 with NH3 is ten million times too slow, for no known reason, and Fe(CO)4 with H2, which changes spin, 20,000 times too fast. Its 20 activation energies are off by 7 kJ/mol (42%), which missed. In that order CCSD(T), which lacks that Ti case, is off by 6%, 16%, elevenfold, eightfold and 21%. Four more cases have no calculated rate. Nearly all the rates are of silanes and germanes, and none is of Mo, W, Ru, Rh or Ir, nor of an exchange between centres, a silylation, an addition to an oxo or a transfer of O.", "In 47 random cases with a rate, most of them small, a separate search from other random starts gave one over ten times higher in 1 (2%), by 300,000 times, and over ten times lower in 2.", "DFT refines only the potential's lowest saddle for a stage, unless that fails. "], "caution": "Some of these results are doubtful; see the notes after them.", "molecules": {"CoCl2": {"spin": "quartet", "charges_e": ["Co +0.44"], "dipole_D": 0.0, "symmetry_number": 2}, "SiH2Cl2": {"spin": "singlet", "reacting_bonds": ["Si–Cl 2.04 Å, order 1.18"], "charges_e": ["Si +0.35"], "dipole_D": 1.23, "symmetry_number": 2}, "Co(SiH2Cl)Cl3": {"spin": "sextet", "reacting_bonds": ["Co–Si 2.83 Å, order 0.32", "Co–Cl 2.10 Å, order 1.13"], "charges_e": ["Co +0.33"], "dipole_D": 1.34, "symmetry_number": 1}}, "the_parted_bond_in_the_product": "Si–Cl 3.61 Å, order 0.03", "reaction_enthalpy_at_298_K_kJ_mol": {"ωB97M-V": 297.3, "PW6B95-D3(BJ)": 257.5, "PBE0-D3(BJ)": 240.8, "r²SCAN-D4": 175.7, "CCSD(T)": 251.5, "range": "121.6 kJ/mol, 50% of their mean size", "signs": "agree"}, "of_which_zero_point_kJ_mol": -3.4, "reaction_entropy_at_298_K_J_mol_K": -116.2, "ωB97M-V_reaction_free_energy_at_1_bar_kJ_mol": {"100 °C": 341.7, "200 °C": 354.7, "300 °C": 367.6, "400 °C": 380.5}, "paths": [{"whole_spin": "quartet", "tries": 240, "path": "None was found, which doesn't show that the reaction is slow.", "lowest_complexes_found": [{"what": "the reactants' complex", "enthalpy_over_the_free_reactants_at_298_K_kJ_mol": {"ωB97M-V": -37.2, "PW6B95-D3(BJ)": -38.9, "PBE0-D3(BJ)": -40.7, "r²SCAN-D4": -36.5, "range": "4.2 kJ/mol, 11% of their mean size", "signs": "agree"}, "entropy_at_298_K_J_mol_K": -133.5, "parting": ["Si–Cl 2.11 Å, order 0.94"], "forming": ["Co–Si 3.54 Å, order 0.00", "Co–Cl 2.45 Å, order 0.38"], "charge_on_the_first_reactants_atoms_e": -0.16, "spin_on_them": 2.94}]}, {"whole_spin": "sextet", "tries": 216, "path": "The lowest found. A lower one may exist.", "stages": [{"saddle_between": "the reactants' complex and the product, by descents in DFT", "imaginary_mode_cm-1": "50i", "enthalpy_over_the_free_reactants_at_298_K_kJ_mol": {"ωB97M-V": 402.0, "PW6B95-D3(BJ)": 370.5, "PBE0-D3(BJ)": 350.8, "r²SCAN-D4": 301.1, "range": "100.9 kJ/mol, 28% of their mean size", "signs": "agree"}, "of_which_zero_point_kJ_mol": 0.6, "entropy_at_298_K_J_mol_K": -136.0, "parting": ["Si–Cl 2.09 Å, order 0.97"], "forming": ["Co–Si 3.20 Å, order 0.23", "Co–Cl 2.58 Å, order 0.33"], "charge_on_the_first_reactants_atoms_e": -0.08, "spin_on_them": 4.68, "structure_Å": "Co 0.00 0.00 0.00; Cl -1.63 -1.26 -0.50; Cl 1.11 0.29 -1.79; Cl 1.52 -1.79 1.07; Si 1.87 -0.37 2.56; H 2.78 -1.09 3.48; H 0.61 0.01 3.21; Cl 2.91 1.21 1.83"}]}], "rates": {"whole_spin": "sextet", "caution": "Some of these results are doubtful; see the notes after them.", "°C": [100, 200, 300, 400], "log10_rate_constant_cm3_per_molecule_and_s": {"ωB97M-V": [-69.9, -57.9, -50.0, -44.5], "PW6B95-D3(BJ)": [-65.5, -54.4, -47.1, -42.0], "PBE0-D3(BJ)": [-62.7, -52.2, -45.3, -40.5], "r²SCAN-D4": [-55.7, -46.7, -40.8, -36.6], "range": [14.2, 11.2, 9.2, 7.9]}, "ωB97M-V_log10_chance_per_collision": [-60.3, -48.4, -40.6, -35.1], "ωB97M-V_limited_at_300_°C_by": "a saddle", "ωB97M-V_tunnelling_factor_at_the_highest_saddle": [1.0, 1.0, 1.0, 1.0], "notes_on_the_results": {"caution": ["The quartet path has no rate, and may lie lower, so the real rate may be far higher than the one given."]}}, "doubts": ["A single product has to lose its energy in collisions, so at a reactor's low pressure the rate can be far lower, or the product may fall apart in another way.", "Some of these results are doubtful; see the notes after them."], "notes_on_the_results": {"caution": ["No quartet minimum was found for Co(SiH2Cl)Cl3. In ωB97X-D3(BJ) every such start rearranged, the best to a form at least 326 kJ/mol lower, in which a new Cl–Si bond has formed and a ligand has left the Co. So the values below are for a high-lying sextet, and not for what the pair would really form."], "doubts": ["CCSD(T) is unsure for Co(SiH2Cl)Cl3, whose T1 diagnostic is 0.055.", "In ωB97X-D3(BJ) Co(SiH2Cl)Cl3 has a quartet form at least 326 kJ/mol lower, in which a new Cl–Si bond has formed and a ligand has left the Co, so it may not last.", "CCSD(T) is unsure for the sextet saddle, whose T1 diagnostic is 0.057.", "The rate is the sextet path's, which the reactants in their lowest spins can reach only by a change of spin. That crossing wasn't calculated, and can make it far slower.", "The quartet path has no rate, and may lie lower, so the real rate may be far higher than the one given."]}, "run_times": ["search over shapes, conformers and spins, with the learned potential OrbMol-v2, 3 runs (3 to 8 atoms): 10 to 28 s each on 4 vCPUs (AMD EPYC, Intel Xeon).", "ωB97X-D3(BJ) relaxations and vibrations, and single points in four functionals, in PySCF, 2 runs (3 to 8 atoms): 1,022 to 7,377 s each on 16 vCPUs (AMD EPYC).", "ωB97X-D3(BJ) relaxations and vibrations, and single points in four functionals, in PySCF (5 atoms): 66 s on 4 vCPUs (AMD EPYC).", "search for a reaction's path, with the learned potential OrbMol-v2, 4 runs (8 atoms): 141 to 421 s each on 16 vCPUs (AMD EPYC).", "ωB97X-D3(BJ) relaxation of a complex, its vibrations, and single points in four functionals, in PySCF (8 atoms): 1,710 s on 8 vCPUs (AMD EPYC).", "ωB97X-D3(BJ) saddle search and vibrations, and single points in four functionals, in PySCF (8 atoms): 4,019 s on 8 vCPUs (AMD EPYC).", "CCSD(T) in a triple-zeta basis, and MP2 in that and a quadruple-zeta one, in PySCF, 2 runs (8 atoms): 9,197 to 10,159 s each on 16 vCPUs (AMD EPYC, Intel Xeon).", "CCSD(T) in a triple-zeta basis, and MP2 in that and a quadruple-zeta one, in PySCF (3 atoms): 379 s on 8 vCPUs (AMD EPYC).", "CCSD(T) in a triple-zeta basis, and MP2 in that and a quadruple-zeta one, in PySCF (5 atoms): 63 s on 4 vCPUs (AMD EPYC)."]}